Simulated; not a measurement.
{"formula": "RuW2Te4", "space_group": "P1", "property": "Bader charges", "method": {"name": "r²SCAN+rVV10, with Bader's analysis of the density", "program": "our DFT code", "known_error": "In our tests on over 100 crystals, our DFT code's and VASP's mean charges of an element differed by 0.01 e in the median, and by about 0.3 e at most, in perchlorates, where our DFT code's match a calculation with all the electrons."}, "notes": ["Sites are numbered by element in the order of the structure's list, and are given only where an element's atoms differ by 0.05 e or more.", "A Bader charge is not an oxidation state: in a salt it's usually smaller, and in an alloy it also counts how the atoms share the space.", "Our own script averages the atoms' charges, and gives any maximum of the density on a bond between two like atoms of a non-metal or metalloid to those atoms.", "The values leave out spin–orbit coupling.", "The remaining notes are on the crystal's structure and ground state.", "The ground state's two gaps alone don't show whether spin–orbit coupling has inverted the bands.", "With spin–orbit coupling a gap in r²SCAN+rVV10 is usually too narrow, unless the bands are inverted, so it needn't be nearer the real one than the gap without."], "caution": "The crystal's structure or ground state is in some doubt; see the notes after the results.", "values": {"mean_charges_e": {"Ru": -0.12, "W": 0.71, "Te": -0.33}, "charges_of_unlike_sites_e": {"W1": 0.66, "W2": 0.77, "W3": 0.74, "W4": 0.67, "Te1": -0.4, "Te2": -0.36, "Te3": -0.16, "Te4": -0.38, "Te5": -0.38, "Te6": -0.39, "Te7": -0.26, "Te8": -0.28}, "mean_basin_volumes_Å3": {"Ru": 16.0, "W": 15.5, "Te": 32.5}}, "structure": {"cell": {"a": 7.042, "b": 7.111, "c": 7.123, "alpha": 92.56, "beta": 93.6, "gamma": 94.99}, "sites": [["Ru", "1a", 0, 0, 0], ["Ru", "1a", 0.1301, 0.6908, 0.1634], ["W", "1a", 0.0855, 0.4944, 0.8189], ["W", "1a", 0.2968, 0.8284, 0.8624], ["W", "1a", 0.7926, 0.6523, 0.9497], ["W", "1a", 0.9597, 0.7901, 0.6588], ["Te", "1a", 0.1669, 0.1304, 0.6859], ["Te", "1a", 0.2852, 0.6262, 0.522], ["Te", "1a", 0.3313, 0.0261, 0.2001], ["Te", "1a", 0.4209, 0.5043, 0.0366], ["Te", "1a", 0.6677, 0.9785, 0.7845], ["Te", "1a", 0.7413, 0.4475, 0.6141], ["Te", "1a", 0.8228, 0.8528, 0.2856], ["Te", "1a", 0.9186, 0.3529, 0.1458]], "relaxed_in": "r²SCAN+rVV10", "starting_structure": "a guess, made by putting other elements into another crystal's structure, and relaxing or resizing it with learned potentials"}, "ground_state": {"method": "r²SCAN+rVV10", "program": "our DFT code", "energy_above_hull_meV_per_atom": 56, "magnetic_order": "none"}, "notes_on_the_results": {"notes": ["The remaining notes are on the crystal's structure and ground state.", "In r²SCAN+rVV10, a gap as narrow as this crystal's is often half the real one, or less."]}, "run_times": {"this_property": ["Our DFT code, r²SCAN+rVV10 single point with Bader charges (14 atoms, 120 k-points): 56 s on 16 vCPUs (AMD EPYC)."]}}